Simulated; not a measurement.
{"material": "P-3m1 ZrTe₂(0001) on F-43m BN(110)", "family": "metals on semiconductors and insulators", "design": {"substrate": "BN F-43m", "film": "ZrTe2", "fit": 1}, "method": "One abrupt interface between two stoichiometric slabs in vacuum, at 0 K, with the film strained to the substrate. Indices are on the axes of each space group's standard setting. Each crystal was relaxed beforehand in r²SCAN+rVV10 in VASP. The learned potential PET-MAD ranked its faces and endings, and with D3 chose the arrangement, and but for magnetic metals and some other magnets set the film's thinning and inner displacements and each slab's far face, which DFT holds as they are. r²SCAN+rVV10 in our DFT code (PAW, 480 eV, dipole correction) relaxed up to 6 Å on each side of the interface, and the same atoms of each slab alone, for up to three pairs of endings. The values are those of the pair with the highest work of separation less the cost of its two cuts, which is the potential's less what the bare slabs gain in DFT. Band edges are those of the unstrained bulk crystals in HSE06, plus any spin–orbit shift from r²SCAN in VASP, lined up by the atoms' potentials in each slab's middle, and followed to the interface along any field there.", "check_against_measurements": {"summary": "The barriers were compared with published measurements on 249 pairs, whatever face was measured and with a pair's two barriers related by its measured gap, and were 0.45 eV off for electrons and 0.53 for holes (root mean square), with the largest misses on wide gaps. Their differences between two substrates under one metal beat predicting none, though for electrons only narrowly without the gaps of over 5 eV, but those between two metals on one substrate didn't: they were 0.44 eV off against 0.38, though 70% of those measured at 0.2 eV or more had the right sign. The works were compared with those of 62 pairs, mostly from liquid drops on ceramics or glass and then raised by 28% (the median by which the solid metals' calculated surface energies exceed their liquids' measured surface tensions), and were 0.76 J/m² too high on average, most of all on nitrides, SiC and diamond, and their differences were worse than predicting none (1.04 against 0.54 J/m²). The dipole is unchecked. Where two metals' barriers were calculated to differ by 0.65 eV or more, the measured difference was typically a third of that, so a ranking of metals is the calculation's, and may not hold in real contacts. The 25 electron barriers that were calculated at 0.6 eV or less, with 1.5 eV or more for holes, were 0.5 eV too low on average. About a fifth of the library was added after this comparison: most of its magnets, ordered alloys and semimetals, every crystal of over 24 atoms, and those with Pr, Nd or a noble gas. Eleven electron barriers with those metals, seven of them Cr's, were then 0.77 eV off, or 0.43 without Cr on BN, which was 2.2 eV too low. Three more were stopped unfinished.", "properties": {"electron barrier": {"bar": "missed, with an error in a change of substrate of 0.63 eV, against a bar of 0.40 and 1.31 for predicting no change", "least_change_taken_as_resolved": "0.65 eV"}, "hole barrier": {"bar": "missed, with an error in a change of substrate of 0.80 eV, against a bar of 0.40 and 1.71 for predicting no change", "least_change_taken_as_resolved": "0.8 eV"}}, "failed": {"a barrier's change between two metals on one substrate": "an error of 0.44 eV, against a bar of 0.40 and 0.38 for predicting no change", "work of separation": "an error in a change of 1.04 J/m², against a bar of 0.45 and 0.54 for predicting no change"}}, "known_limit": "Against measurements of liquid metals on crystals with a gap, this method's works of separation did worse than predicting no change. They are those of ideal, clean faces, and can be many times the measured ones, above all on diamond, SiC and nitrides. Our DFT code often warns that a k-mesh, which is shifted off Γ, lacks the crystal's symmetry. For 107 bulk crystals with that warning, the HSE06 gaps were within 0.1 eV of VASP's. Its effect on the slabs is untested.", "warnings": ["Nothing tests how far the two crystals would react in time, or whether this interface could be grown. Other faces, endings or oxygen contents can give very different values."], "caution": "Some of these results are doubtful; see the notes after them.", "substrate": {"formula": "BN", "space_group": "F-43m", "lattice_lengths_A": [3.611, 3.611, 3.611], "face": "(110)", "cells_in_the_ending": 1, "outer_planes_before_relaxing": "BN, BN at 1.3 Å, BN at 2.6 Å", "on_the_relaxed_bare_face": "each element's outermost atom lies at a depth of 0.0 Å for N and 0.2 Å for B", "hse06_gap_eV": 5.79, "r2scan_rvv10_gap_without_spin_orbit_coupling_eV": 4.96, "spin_orbit_coupling_included": false, "bare_ionisation_energy_eV": 7.96, "bare_electron_affinity_eV": 2.17}, "film": {"formula": "ZrTe2", "space_group": "P-3m1", "lattice_lengths_A": [3.989, 3.989, 6.779], "face": "(0001)", "cells_in_the_ending": 1, "outer_planes_before_relaxing": "Te, Zr at 1.8 Å", "on_the_relaxed_bare_face": "each element's outermost atom lies at a depth of 0.0 Å for Te and 1.8 Å for Zr", "note": "The lattice lengths are the unstrained crystal's, and the bare levels the strained film's.", "bare_work_function_eV": 5.0}, "fit": "4 cells of ZrTe₂(0001) on 6 of BN(110), with [1-100] along [001], in 55.3 Å² and 156 atoms; the film is strained by +4.5% and −4.0% in the plane and −0.2% along its normal", "values": {"electron_barrier_eV": 3.0, "hole_barrier_eV": 2.79, "work_of_separation_J_per_m2": 0.37, "shortest_distance_across_A": 3.39, "interface_dipole_eV": -0.17}, "standard_errors": {}, "definitions": {"electron_barrier_eV": "The substrate's conduction edge less the Fermi level.", "hole_barrier_eV": "The Fermi level less the substrate's valence edge.", "work_of_separation_J_per_m2": "The energy to part the interface into two relaxed slabs, with the film still strained.", "shortest_distance_across_A": "The shortest distance between an atom of the substrate and one of the film.", "interface_dipole_eV": "How far joining raises the film's levels against the substrate's, from where a common vacuum level puts them."}, "search": ["the learned potential PET-MAD, with D3's dispersion, relaxed 32 placings, and has a work of separation of 0.39 J/m² for this one", "BN ends, before relaxing and in one cell of its face, in BN, BN at 1.3 Å, BN at 2.6 Å", "ZrTe₂ ends, before relaxing and in one cell of its face, in Te, Zr at 1.8 Å"], "other_endings": [], "bonding": "shortest distance across 3.39 Å (Te–B, the film's atom first); contacts within 1.17 times their covalent radii and 0.7 Å of both atoms' shortest: none", "structure": {"cell_A": [[0.0, 7.221, 0.0], [-7.659, 0.0, 0.0], [0.0, 0.0, 40.32]], "symbols": "B N B N B N B N B N B N B N B N B N B N B N B N B N B N B N B N B N B N B N B N B N B N B N B N B N B N B N B N B N B N B N B N B N B N B N B N B N B N B N B N B N B N B N B N B N B N B N B N B N B N B N B N B N B N B N B N B N B N B N B N B N B N B N B N B N B N Te Zr Te Te Zr Te Te Zr Te Te Zr Te Te Zr Te Te Zr Te Te Zr Te Te Zr Te", "substrate_atoms": 132, "positions_from_the_learned_potential_A": [[-5.11, 3.42, 7.43], [-3.83, 2.76, 7.21], [-3.83, 1.8, 8.43], [-5.11, 0.92, 8.45], [-5.11, 7.22, 9.77], [-3.83, 2.71, 9.75], [-3.83, 1.81, 11.02], [-5.11, 0.9, 11.02], [-5.11, 3.61, 12.3], [-3.83, 2.71, 12.3], [-3.83, 1.81, 13.58], [-5.11, 0.9, 13.58], [-5.11, 0.0, 14.85], [-3.83, 2.71, 14.85], [-3.83, 1.81, 16.13], [-5.11, 0.9, 16.13], [-5.11, 7.22, 17.38], [-3.83, 2.71, 17.4], [-3.83, 1.8, 18.72], [-5.1, 0.92, 18.71], [-5.11, 7.03, 19.72], [-3.83, 2.77, 19.94], [-5.11, 7.03, 7.43], [-3.83, 6.38, 7.21], [-3.83, 5.41, 8.43], [-5.11, 4.53, 8.45], [-5.11, 3.61, 9.77], [-3.83, 6.32, 9.75], [-3.83, 5.42, 11.02], [-5.11, 4.51, 11.02], [-5.11, 7.22, 12.3], [-3.83, 6.32, 12.3], [-3.83, 5.42, 13.58], [-5.11, 4.51, 13.58], [-5.11, 3.61, 14.85], [-3.83, 6.32, 14.85], [-3.83, 5.42, 16.13], [-5.11, 4.51, 16.13], [-5.11, 3.61, 17.38], [-3.83, 6.32, 17.4], [-3.83, 5.41, 18.71], [-5.11, 4.53, 18.71], [-5.11, 3.43, 19.73], [-3.83, 6.37, 19.94], [-2.55, 3.42, 7.43], [-1.28, 2.76, 7.21], [-1.28, 1.8, 8.43], [-2.55, 0.92, 8.45], [-2.55, 7.22, 9.77], [-1.28, 2.71, 9.75], [-1.28, 1.81, 11.02], [-2.55, 0.9, 11.02], [-2.55, 3.61, 12.3], [-1.28, 2.71, 12.3], [-1.28, 1.81, 13.58], [-2.55, 0.9, 13.58], [-2.55, 0.0, 14.85], [-1.28, 2.71, 14.85], [-1.28, 1.81, 16.13], [-2.55, 0.9, 16.13], [-2.55, 7.22, 17.38], [-1.28, 2.71, 17.4], [-1.28, 1.8, 18.71], [-2.55, 0.92, 18.71], [-2.55, 7.03, 19.72], [-1.28, 2.76, 19.94], [-2.55, 7.03, 7.43], [-1.28, 6.38, 7.21], [-1.28, 5.41, 8.43], [-2.55, 4.53, 8.45], [-2.55, 3.61, 9.77], [-1.28, 6.32, 9.75], [-1.28, 5.42, 11.02], [-2.55, 4.51, 11.02], [-2.55, 7.22, 12.3], [-1.28, 6.32, 12.3], [-1.28, 5.42, 13.58], [-2.55, 4.51, 13.58], [-2.55, 3.61, 14.85], [-1.28, 6.32, 14.85], [-1.28, 5.42, 16.13], [-2.55, 4.51, 16.13], [-2.55, 3.61, 17.38], [-1.28, 6.32, 17.4], [-1.28, 5.41, 18.71], [-2.55, 4.53, 18.71], [-2.55, 3.43, 19.73], [-1.28, 6.38, 19.94], [-0.0, 3.42, 7.43], [-6.38, 2.76, 7.21], [-6.38, 1.8, 8.43], [-0.0, 0.92, 8.45], [-7.66, 7.22, 9.77], [-6.38, 2.71, 9.75], [-6.38, 1.81, 11.02], [-7.66, 0.9, 11.02], [0.0, 3.61, 12.3], [-6.38, 2.71, 12.3], [-6.38, 1.81, 13.58], [-7.66, 0.9, 13.58], [-7.66, 0.0, 14.85], [-6.38, 2.71, 14.85], [-6.38, 1.81, 16.13], [0.0, 0.9, 16.13], [-0.0, 7.22, 17.38], [-6.38, 2.71, 17.4], [-6.38, 1.8, 18.71], [-0.0, 0.92, 18.7], [-0.0, 7.04, 19.73], [-6.38, 2.76, 19.94], [-0.0, 7.03, 7.43], [-6.38, 6.38, 7.21], [-6.38, 5.41, 8.43], [-0.0, 4.53, 8.45], [-7.66, 3.61, 9.77], [-6.38, 6.32, 9.75], [-6.38, 5.42, 11.02], [-7.66, 4.51, 11.02], [0.0, 7.22, 12.3], [-6.38, 6.32, 12.3], [-6.38, 5.42, 13.58], [-7.66, 4.51, 13.58], [-7.66, 3.61, 14.85], [-6.38, 6.32, 14.85], [-6.38, 5.42, 16.13], [0.0, 4.51, 16.13], [-0.0, 3.61, 17.38], [-6.38, 6.32, 17.4], [-6.38, 5.41, 18.71], [-7.66, 4.53, 18.71], [-7.66, 3.42, 19.72], [-6.38, 6.38, 19.94], [-3.83, 5.55, 33.11], [-1.92, 6.82, 31.35], [-1.91, 4.44, 29.59], [-3.83, 5.71, 26.37], [-1.92, 6.93, 24.59], [-1.94, 4.59, 22.84], [-7.66, 5.55, 33.11], [-5.75, 6.82, 31.35], [-5.74, 4.44, 29.59], [-0.0, 5.69, 26.35], [-5.75, 6.93, 24.59], [-5.72, 4.59, 22.84], [-5.74, 1.94, 33.11], [-3.83, 3.21, 31.35], [-3.83, 0.83, 29.59], [-5.76, 2.09, 26.36], [-3.84, 3.32, 24.62], [-3.83, 0.99, 22.86], [-1.91, 1.94, 33.11], [-0.0, 3.21, 31.35], [-7.66, 0.83, 29.59], [-1.91, 2.09, 26.36], [-0.01, 3.32, 24.57], [-0.0, 0.97, 22.83]], "relaxed_positions_A": [[-5.11, 3.42, 7.43], [-3.83, 2.76, 7.21], [-3.83, 1.8, 8.43], [-5.11, 0.92, 8.45], [-5.11, 7.22, 9.77], [-3.83, 2.71, 9.75], [-3.83, 1.81, 11.02], [-5.11, 0.9, 11.02], [-5.11, 3.61, 12.3], [-3.83, 2.71, 12.3], [-3.83, 1.81, 13.58], [-5.11, 0.9, 13.58], [-5.11, 0.0, 14.85], [-3.83, 2.71, 14.85], [-3.83, 1.81, 16.13], [-5.11, 0.9, 16.13], [-5.11, 7.21, 17.39], [-3.83, 2.7, 17.4], [-3.83, 1.8, 18.73], [-5.11, 0.92, 18.71], [-5.11, 7.04, 19.74], [-3.83, 2.76, 19.95], [-5.11, 7.03, 7.43], [-3.83, 6.38, 7.21], [-3.83, 5.41, 8.43], [-5.11, 4.53, 8.45], [-5.11, 3.61, 9.77], [-3.83, 6.32, 9.75], [-3.83, 5.42, 11.02], [-5.11, 4.51, 11.02], [-5.11, 7.22, 12.3], [-3.83, 6.32, 12.3], [-3.83, 5.42, 13.58], [-5.11, 4.51, 13.58], [-5.11, 3.61, 14.85], [-3.83, 6.32, 14.85], [-3.83, 5.42, 16.13], [-5.11, 4.51, 16.13], [-5.11, 3.6, 17.39], [-3.83, 6.31, 17.4], [-3.83, 5.4, 18.73], [-5.1, 4.53, 18.71], [-5.11, 3.43, 19.75], [-3.83, 6.36, 19.94], [-2.55, 3.42, 7.43], [-1.28, 2.76, 7.21], [-1.28, 1.8, 8.43], [-2.55, 0.92, 8.45], [-2.55, 7.22, 9.77], [-1.28, 2.71, 9.75], [-1.28, 1.81, 11.02], [-2.55, 0.9, 11.02], [-2.55, 3.61, 12.3], [-1.28, 2.71, 12.3], [-1.28, 1.81, 13.58], [-2.55, 0.9, 13.58], [-2.55, 0.0, 14.85], [-1.28, 2.71, 14.85], [-1.28, 1.81, 16.13], [-2.55, 0.9, 16.13], [-2.55, 7.21, 17.39], [-1.28, 2.71, 17.4], [-1.28, 1.8, 18.73], [-2.55, 0.92, 18.71], [-2.55, 7.04, 19.74], [-1.27, 2.76, 19.94], [-2.55, 7.03, 7.43], [-1.28, 6.38, 7.21], [-1.28, 5.41, 8.43], [-2.55, 4.53, 8.45], [-2.55, 3.61, 9.77], [-1.28, 6.32, 9.75], [-1.28, 5.42, 11.02], [-2.55, 4.51, 11.02], [-2.55, 7.22, 12.3], [-1.28, 6.32, 12.3], [-1.28, 5.42, 13.58], [-2.55, 4.51, 13.58], [-2.55, 3.61, 14.85], [-1.28, 6.32, 14.85], [-1.28, 5.42, 16.13], [-2.55, 4.51, 16.13], [-2.56, 3.6, 17.39], [-1.27, 6.31, 17.4], [-1.28, 5.4, 18.73], [-2.55, 4.53, 18.71], [-2.55, 3.43, 19.75], [-1.28, 6.37, 19.94], [-0.0, 3.42, 7.43], [-6.38, 2.76, 7.21], [-6.38, 1.8, 8.43], [-0.0, 0.92, 8.45], [-7.66, 7.22, 9.77], [-6.38, 2.71, 9.75], [-6.38, 1.81, 11.02], [-7.66, 0.9, 11.02], [0.0, 3.61, 12.3], [-6.38, 2.71, 12.3], [-6.38, 1.81, 13.58], [-7.66, 0.9, 13.58], [-7.66, 0.0, 14.85], [-6.38, 2.71, 14.85], [-6.38, 1.81, 16.13], [0.0, 0.9, 16.13], [0.0, 7.21, 17.39], [-6.38, 2.7, 17.4], [-6.38, 1.79, 18.73], [-0.0, 0.92, 18.71], [-0.0, 7.04, 19.75], [-6.38, 2.75, 19.94], [-0.0, 7.03, 7.43], [-6.38, 6.38, 7.21], [-6.38, 5.41, 8.43], [-0.0, 4.53, 8.45], [-7.66, 3.61, 9.77], [-6.38, 6.32, 9.75], [-6.38, 5.42, 11.02], [-7.66, 4.51, 11.02], [0.0, 7.22, 12.3], [-6.38, 6.32, 12.3], [-6.38, 5.42, 13.58], [-7.66, 4.51, 13.58], [-7.66, 3.61, 14.85], [-6.38, 6.32, 14.85], [-6.38, 5.42, 16.13], [0.0, 4.51, 16.13], [0.0, 3.6, 17.39], [-6.38, 6.31, 17.4], [-6.38, 5.4, 18.73], [-7.66, 4.53, 18.71], [-7.66, 3.43, 19.74], [-6.38, 6.37, 19.94], [-3.83, 5.55, 33.2], [-1.92, 6.82, 31.44], [-1.92, 4.44, 29.68], [-3.83, 5.7, 26.48], [-1.92, 6.95, 24.7], [-1.94, 4.6, 22.94], [-7.66, 5.55, 33.2], [-5.75, 6.82, 31.44], [-5.75, 4.44, 29.68], [-0.0, 5.69, 26.46], [-5.75, 6.95, 24.71], [-5.73, 4.6, 22.94], [-5.75, 1.94, 33.2], [-3.84, 3.21, 31.44], [-3.83, 0.83, 29.68], [-5.76, 2.09, 26.47], [-3.83, 3.34, 24.73], [-3.83, 1.0, 22.95], [-1.92, 1.94, 33.2], [-0.01, 3.21, 31.44], [-7.66, 0.83, 29.68], [-1.91, 2.09, 26.47], [-0.0, 3.34, 24.68], [-0.0, 0.99, 22.93]], "largest_force_eV_per_A": 0.124}, "notes_on_the_results": {"warnings": ["ZrTe₂ has few states at its Fermi level, which its faces, strain or doping can therefore move, and it's calculated without spin–orbit coupling."]}, "run_times": ["structure search with the learned potential PET-MAD and D3 (156 atoms): 551 s on 16 vCPUs (AMD EPYC).", "r²SCAN+rVV10 potentials and edges of a bulk crystal in our DFT code (2 atoms): 5 s on 16 vCPUs (AMD EPYC).", "HSE06 band edges of a bulk crystal in our DFT code (2 atoms): 6 s on 16 vCPUs (AMD EPYC).", "r²SCAN+rVV10 relaxation of a slab in our DFT code, 3 runs (24 to 156 atoms): 26 to 248 s each on 16 vCPUs (AMD EPYC).", "r²SCAN+rVV10 single point of a slab in our DFT code (156 atoms): 209 s on 60 vCPUs (AMD EPYC).", "r²SCAN+rVV10 single point of a slab in our DFT code, 2 runs (24 to 132 atoms): 83 to 141 s each on 16 vCPUs (AMD EPYC)."]}